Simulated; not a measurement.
{"series": "Adsorption of SiH3(NSi2H6) on the bare nonpolar faces of hexagonal semiconductors", "what_changes": "the compound", "about": "These values are gathered from the members' own records, and the series may have further members that aren't given here. A pair of members is compared in the methods that have both. The methods disagree on it if two put it in opposite orders, each by more than any stated margin, and it's otherwise too close to tell if one is within that margin. Signs are counted likewise. A percentage is null where the mean size is within the margin. Agreement between methods doesn't show that they're right.", "quantities": [{"quantity": "adsorption energy, in eV", "methods_and_checks": ["Plane-wave PAW DFT, with one adsorbate in a periodic slab's cell. A learned potential proposed the poses, r²SCAN+rVV10 relaxed the best, and the other functionals took its lowest structure, which they relaxed again on metals and left as it was elsewhere, so another form may be lower in them. Each value is for the lowest structure found in which the adsorbate stays whole, counted from the clean slab and the free adsorbate, and is negative for binding. A member that reacted in every start, or in effect in its lowest structure, is missing. Reactions weren't searched for and no barrier was calculated, so a member with no remark on a lower product may be only metastable too. Members can also differ in their cell, as each one's coverage shows, and unlike surfaces in their slab's thickness and in how fully they're ended."], "members": [{"member": "bare AlN(10-10)", "note": "1.1 per nm²; H partly bonded to the surface's Al at 1.90 Å; the search also met a lower product of a reaction, at -5.32 eV in r²SCAN+rVV10; its class is unchecked against measurements", "r²SCAN+rVV10": -1.28, "rev-vdW-DF2": -1.14, "RPBE-D3": -1.22, "HSE06-D3": -1.6, "ωB97M-V": -1.31}, {"member": "bare GaN(10-10)", "note": "1.0 per nm²; H partly bonded to the surface's Ga at 1.95 Å; the search also met a lower product of a reaction, at -5.30 eV in r²SCAN+rVV10; its class is unchecked against measurements", "r²SCAN+rVV10": -1.17, "rev-vdW-DF2": -0.99, "RPBE-D3": -1.02, "HSE06-D3": -1.39, "ωB97M-V": -1.16}, {"member": "bare wurtzite ZnO(10-10)", "note": "0.7 per nm²; H partly bonded to the surface's Zn at 1.95 Å; the search also met a lower product of a reaction, at -3.57 eV in r²SCAN+rVV10; its class is unchecked against measurements", "r²SCAN+rVV10": -1.32, "rev-vdW-DF2": -1.06, "RPBE-D3": -1.34, "HSE06-D3": -1.41, "ωB97M-V": -1.23}], "agreement": {"margin": 0.05, "all methods": {"on_each_member's_sign": {"agree": 3, "disagree": 0}, "on_each_pair's_order": {"agree": 1, "disagree": 1, "too_close_to_tell": 1}}, "rev-vdW-DF2 against r²SCAN+rVV10": {"on_each_member's_sign": {"agree": 3, "disagree": 0}, "on_each_pair's_order": {"agree": 2, "disagree": 0, "too_close_to_tell": 1}, "mean_difference": 0.193, "mean_absolute_difference_as_percent_of_the_mean_size": 15.4, "mean_absolute_difference_in_changes_between_members_as_percent_of_their_mean_size": 80.0}, "RPBE-D3 against r²SCAN+rVV10": {"on_each_member's_sign": {"agree": 3, "disagree": 0}, "on_each_pair's_order": {"agree": 2, "disagree": 0, "too_close_to_tell": 1}, "mean_difference": 0.0633, "mean_absolute_difference_as_percent_of_the_mean_size": 6.1, "mean_absolute_difference_in_changes_between_members_as_percent_of_their_mean_size": 113.3}, "HSE06-D3 against r²SCAN+rVV10": {"on_each_member's_sign": {"agree": 3, "disagree": 0}, "on_each_pair's_order": {"agree": 1, "disagree": 0, "too_close_to_tell": 2}, "mean_difference": -0.21, "mean_absolute_difference_as_percent_of_the_mean_size": 16.7, "mean_absolute_difference_in_changes_between_members_as_percent_of_their_mean_size": 153.3}, "ωB97M-V against r²SCAN+rVV10": {"on_each_member's_sign": {"agree": 3, "disagree": 0}, "on_each_pair's_order": {"agree": 2, "disagree": 0, "too_close_to_tell": 1}, "mean_difference": 0.0233, "mean_absolute_difference_as_percent_of_the_mean_size": 3.4, "mean_absolute_difference_in_changes_between_members_as_percent_of_their_mean_size": 80.0}}}]}